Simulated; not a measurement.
{"material": "NbRh", "structure_type": "space group P2/m", "space_group": "P2/m (10)", "method": "Plane-wave PAW DFT, on a perfect, fully ordered crystal. r²SCAN, PBEsol and RPBE each relaxed it at 0 K within its space group, and searched its primitive cell for a lower electronic or magnetic state. Each keeps its own lattice. The main method is r²SCAN, whose lattice and moments any further method takes, with no such search. Spin–orbit coupling is left out unless it's named. The values are thermal means at 295 K over the interpolated bands' Fermi surface, of both spins. ρλ is the resistivity times the mean free path if every state has the same path, and at equal specularity and reflection a lower one usually means that walls and grain boundaries cost less. Its mean is that of the mean conductivity. The ballistic conductance is per area of the named plane. Sheets are counted in the double-zone scheme where the space group sticks bands together. A separate HSE06 run did search for a lower state, and the doubts give its result. These values have no lab check of their own.", "conventional_cell_by_method": {"r²SCAN": {"a_A": 4.867, "b_A": 2.8379, "c_A": 7.0245, "beta_deg": 104.16}, "PBEsol": {"a_A": 4.8315, "b_A": 2.8202, "c_A": 6.9709, "beta_deg": 103.94}, "RPBE": {"a_A": 4.9153, "b_A": 2.8702, "c_A": 7.098, "beta_deg": 104.15}}, "primitive_cell_in_r²SCAN": {"vectors_A": [[4.867, 0.0, 0.0], [0.0, 2.8379, 0.0], [-1.7184, 0.0, 6.8111]], "fractional_sites": [["Nb", 0.0, 0.0, 0.0], ["Nb", 0.2553, 0.0, 0.6646], ["Nb", 0.7447, 0.0, 0.3354], ["Rh", 0.5, 0.5, 0.0], ["Rh", 0.2556, 0.5, 0.3323], ["Rh", 0.7444, 0.5, 0.6677]]}, "doubts": ["Some of these results are doubtful; see the notes after them."], "by_method": {"r²SCAN": {"rho_lambda_1e-16_ohm_m2": {"xx, along a": 6.75, "yy, along b": 6.55, "zz": 11.8, "xz": -0.238, "mean": 7.77}, "ballistic_conductance_1e15_S_m2": {"(001)": 0.756, "(100)": 1.01, "(010)": 1.02, "(110)": 1.08, "(101)": 0.886, "(011)": 1.0, "(111)": 1.03, "mean over all planes": 0.965}, "area_of_both_spins_per_A2": 39.3, "mean_speed_1e5_m_s": 4.76, "states_per_eV_and_atom": 0.957}, "PBEsol": {"rho_lambda_1e-16_ohm_m2": {"xx, along a": 6.32, "yy, along b": 6.46, "zz": 11.4, "xz": -0.0203, "mean": 7.49}, "ballistic_conductance_1e15_S_m2": {"(001)": 0.78, "(100)": 1.06, "(010)": 1.04, "(110)": 1.11, "(101)": 0.919, "(011)": 1.03, "(111)": 1.06, "mean over all planes": 1.0}, "area_of_both_spins_per_A2": 40.8, "mean_speed_1e5_m_s": 4.7, "states_per_eV_and_atom": 0.991}, "RPBE": {"rho_lambda_1e-16_ohm_m2": {"xx, along a": 6.79, "yy, along b": 6.69, "zz": 12.0, "xz": -0.135, "mean": 7.89}, "ballistic_conductance_1e15_S_m2": {"(001)": 0.743, "(100)": 0.995, "(010)": 1.0, "(110)": 1.06, "(101)": 0.871, "(011)": 0.984, "(111)": 1.01, "mean over all planes": 0.951}, "area_of_both_spins_per_A2": 38.8, "mean_speed_1e5_m_s": 4.41, "states_per_eV_and_atom": 1.05}, "r²SCAN with spin–orbit coupling": {"rho_lambda_1e-16_ohm_m2": {"xx, along a": 6.82, "yy, along b": 6.57, "zz": 12.3, "xz": -0.228, "mean": 7.89}, "ballistic_conductance_1e15_S_m2": {"(001)": 0.731, "(100)": 0.995, "(010)": 1.01, "(110)": 1.07, "(101)": 0.868, "(011)": 0.994, "(111)": 1.02, "mean over all planes": 0.951}, "area_of_both_spins_per_A2": 38.7, "mean_speed_1e5_m_s": 4.69, "states_per_eV_and_atom": 0.956}, "LAK": {"rho_lambda_1e-16_ohm_m2": {"xx, along a": 6.84, "yy, along b": 6.54, "zz": 12.0, "xz": -0.34, "mean": 7.84}, "ballistic_conductance_1e15_S_m2": {"(001)": 0.745, "(100)": 1.0, "(010)": 1.02, "(110)": 1.07, "(101)": 0.881, "(011)": 1.0, "(111)": 1.03, "mean over all planes": 0.956}, "area_of_both_spins_per_A2": 39.0, "mean_speed_1e5_m_s": 4.78, "states_per_eV_and_atom": 0.941}, "TASK": {"rho_lambda_1e-16_ohm_m2": {"xx, along a": 6.6, "yy, along b": 6.53, "zz": 12.1, "xz": -0.149, "mean": 7.75}, "ballistic_conductance_1e15_S_m2": {"(001)": 0.745, "(100)": 1.02, "(010)": 1.03, "(110)": 1.09, "(101)": 0.885, "(011)": 1.01, "(111)": 1.03, "mean over all planes": 0.968}, "area_of_both_spins_per_A2": 39.4, "mean_speed_1e5_m_s": 5.08, "states_per_eV_and_atom": 0.889}, "HSE06": {"rho_lambda_1e-16_ohm_m2": {"xx, along a": 7.13, "yy, along b": 6.64, "zz": 12.3, "xz": -0.474, "mean": 8.04}, "ballistic_conductance_1e15_S_m2": {"(001)": 0.726, "(100)": 0.969, "(010)": 1.0, "(110)": 1.05, "(101)": 0.86, "(011)": 0.986, "(111)": 1.0, "mean over all planes": 0.933}, "area_of_both_spins_per_A2": 38.0, "mean_speed_1e5_m_s": 5.52, "states_per_eV_and_atom": 0.778}}, "mean_rho_lambda": {"range_across_methods_as_percent_of_their_mean": 7.1, "over_copper's_in_the_same_functional": {"r²SCAN": 1.18, "PBEsol": 1.15, "RPBE": 1.14, "r²SCAN with spin–orbit coupling": 1.2, "LAK": 1.19, "TASK": 1.18, "HSE06": 1.22}}, "sheets_in_r²SCAN_at_0_K_with_at_least_1_percent_of_the_area": [{"copies": 1, "form": "open", "percent_of_the_area": 33.0, "mean_speed_1e5_m_s": 3.91}, {"copies": 1, "form": "open", "percent_of_the_area": 19.0, "mean_speed_1e5_m_s": 4.48}, {"copies": 1, "form": "open", "percent_of_the_area": 14.0, "mean_speed_1e5_m_s": 5.36}, {"copies": 1, "form": "open", "percent_of_the_area": 13.0, "mean_speed_1e5_m_s": 5.63}, {"copies": 1, "form": "open", "percent_of_the_area": 8.4, "mean_speed_1e5_m_s": 6.22}, {"copies": 1, "form": "closed, around electrons", "percent_of_the_area": 6.2, "mean_speed_1e5_m_s": 3.68}, {"copies": 1, "form": "open", "percent_of_the_area": 5.8, "mean_speed_1e5_m_s": 5.77}, {"copies": 2, "form": "closed, around holes", "percent_of_the_area": 1.0, "mean_speed_1e5_m_s": 4.62}], "percent_of_the_projected_states_within_0.1_eV_of_the_Fermi_level_in_r²SCAN": {"Nb s": 4, "Nb p": 2, "Nb d": 62, "Rh s": 2, "Rh p": 3, "Rh d": 27}, "notes_on_the_results": {"doubts": ["In r²SCAN and r²SCAN with spin–orbit coupling the program warned that its phonons hadn't converged with their meshes.", "Its lattice has imaginary harmonic phonons at 295 K in r²SCAN, PBEsol, RPBE and r²SCAN with spin–orbit coupling, of up to 7.9i meV. Whether the real crystal keeps this structure wasn't calculated.", "In HSE06 the program warned of a possible lower state, with a gap or unpaired spins, though true metals can get that warning too. A search of the primitive cell found one 1.1 meV an atom lower, with moments of up to 0.23 µB. All other HSE06 values here are of the higher state. In HSE06 the lower one's mean ρλ is 8.21e-16 Ω m², or 1.02 times the higher one's. Hybrids tend to overstate metals' magnetism, and no finer mesh was tried, so the real crystal may have no such state."]}, "run_times": ["r²SCAN relaxation of the crystal, with a search for lower electronic states, in the DFT code (6 atoms): 340 s on 32 vCPUs (AMD EPYC 9755).", "PBEsol relaxation of the crystal, with a search for lower electronic states, in the DFT code (6 atoms): 108 s on 32 vCPUs (Intel Xeon).", "RPBE relaxation of the crystal, with a search for lower electronic states, in the DFT code (6 atoms): 143 s on 32 vCPUs (Intel Xeon).", "r²SCAN Fermi surface, in the DFT code (6 atoms): 73 s on 16 vCPUs (Intel Xeon 6975P-C).", "PBEsol Fermi surface, in the DFT code (6 atoms): 31 s on 16 vCPUs (AMD EPYC 9755).", "RPBE Fermi surface, in the DFT code (6 atoms): 21 s on 16 vCPUs (Intel Xeon 6975P-C).", "r²SCAN with spin–orbit coupling Fermi surface, in the DFT code (6 atoms): 107 s on 16 vCPUs (Intel Xeon).", "LAK Fermi surface, in the DFT code (6 atoms): 229 s on 16 vCPUs (Intel Xeon).", "TASK Fermi surface, in the DFT code (6 atoms): 17 s on 16 vCPUs (AMD EPYC 9R45).", "HSE06 Fermi surface, in the DFT code (6 atoms): 67 s on 16 vCPUs (Intel Xeon).", "HSE06 Fermi surface after a search for lower electronic states, in the DFT code (6 atoms): 379 s on 16 vCPUs (AMD EPYC)."]}